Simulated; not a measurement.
{"formula": "NbMoTe4", "space_group": "Pm", "property": "Bader charges", "method": {"name": "r²SCAN+rVV10, with Bader's analysis of the density", "program": "our DFT code", "known_error": "In our tests on over 100 crystals, our DFT code's and VASP's mean charges of an element differed by 0.01 e in the median, and by about 0.3 e at most, in perchlorates, where our DFT code's match a calculation with all the electrons."}, "notes": ["Sites are numbered by element in the order of the structure's list, and are given only where an element's atoms differ by 0.05 e or more.", "A Bader charge is not an oxidation state: in a salt it's usually smaller, and in an alloy it also counts how the atoms share the space.", "Our own script averages the atoms' charges, and gives any maximum of the density on a bond between two like atoms of a non-metal or metalloid to those atoms.", "Electrons between the atoms, as in an electride, count as an atom's unless the density has a maximum there.", "The values leave out spin–orbit coupling."], "caution": "The crystal's structure or ground state is in some doubt; see the notes after the results.", "structure": {"cell": {"a": 6.291, "b": 3.639, "c": 7.187, "beta": 107.16}, "sites": [["Nb", "1a", 0, 0, 0], ["Mo", "1b", 0.4748, 0.5, -0.001], ["Te", "1a", 0.5656, 0, 0.7465], ["Te", "1a", 0.7352, 0, 0.2517], ["Te", "1b", 0.0655, 0.5, 0.7292], ["Te", "1b", 0.2481, 0.5, 0.2685]], "relaxed_in": "r²SCAN+rVV10", "starting_structure": "a guess, made by putting other elements into another crystal's structure, and relaxing or resizing it with learned potentials"}, "values": {"mean_charges_e": {"Nb": 1.2, "Mo": 0.67, "Te": -0.47}, "charges_of_unlike_sites_e": {"Te1": -0.42, "Te2": -0.42, "Te3": -0.51, "Te4": -0.51}, "mean_basin_volumes_Å3": {"Nb": 15.5, "Mo": 16.7, "Te": 31.3}}, "ground_state": {"method": "r²SCAN+rVV10", "program": "our DFT code", "energy_above_hull_meV_per_atom": 10, "magnetic_order": "antiferromagnetic"}, "notes_on_the_results": {"notes": ["The remaining notes are on the crystal's structure and ground state.", "DFT often gives a metal weak moments that the real one lacks, so this one's may not be real.", "The ground state's bands, in r²SCAN+rVV10, touch or overlap only slightly, and that functional can close a real gap.", "Spin–orbit coupling takes the ground state's density of states at the Fermi level from 0.16 to 0.22 per eV per atom."]}, "run_times": {"this_property": ["Our DFT code, r²SCAN+rVV10 single point with Bader charges (12 atoms, 384 k-points, spin-polarised): 1.8 min on 16 vCPUs (AMD EPYC)."]}}